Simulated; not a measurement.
{"subject": "Diffusion of the O vacancy, at charge +2, along the (110) twin boundary of HfO2 (monoclinic)", "series": ["Vacancies, alone or with a guest, diffusing along the (110) twin boundary of HfO2 (monoclinic), in which the moving element or its charge changes", "Diffusion of the O vacancy, at charge +2, along grain boundaries of HfO2 (monoclinic), in which the boundary changes"], "method": "Plane-wave PAW r²SCAN in our DFT code, at a cutoff of 540 eV, with no spin–orbit coupling, zero-point energy, tunnelling or entropy. The periodic cell has 324 sites and one defect, 9.5 Å from its images. Its size is fixed, as are the atoms at its second boundary, 16.4 Å away. The perfect crystal's cell has 240 sites, and meshes that are about as dense. A learned potential proposed the defect's forms and the hops between them, some of several atoms at once, within about 4.5 Å of the boundary. An optimiser of ours then relaxed on r²SCAN's forces the forms that might be lowest, and the forms and saddles of the lowest routes, aiming at 0.03 eV/Å, on 2 k-points and with a Gaussian smearing of 0.01 eV. Those runs had no spin. Hops in which atoms pass from site to site in a ring round the cell were left out. Each relaxed hop was traced from end to end, in steps that move no atom by more than about 0.7 Å, so a short one may have no points but its ends and its top. No frequencies were calculated. Each energy is a single point on 2 k-points, with a search for lower electronic states, extrapolated from a smearing of 0.01 eV. In the hybrids that search is the program's lighter one. The other methods are such single points on r²SCAN's deciding structures, on 2 k-points, scaled to their own volume of HfO2: HSE06 (510 eV, lengths × 1), DD-PBE0 (510 eV, lengths × 1.001) and PBEsol (510 eV, lengths × 0.9974). Lengths, charges and moments are r²SCAN's. DD-PBE0 is a dielectric-dependent hybrid, whose share of exact exchange, 0.22, is one over r²SCAN's electronic permittivity of the host. The cell's charge is fixed, on a uniform background, with no correction for its images. Levels are means over the k-points, counted from the perfect crystal's valence edge. One with little share near the defect is the host's. The cell's charge bends the bands, and so shifts them by tenths of an eV or more. A route is a chain of hops that carries the defect on without end, at least partly along the named direction, and its migration barrier is its highest point over that defect's lowest form. Of the host's atoms only O was sent from site to site, so forms and routes with antisites weren't sought, though any that turned up count. They could raise or lower the barrier. The clean boundary has the crystal's composition, and a strongly bound defect may mean that a real one doesn't. Each migration barrier counts from the lowest state in its own cell, so where the boundary binds the mover it can have a higher one than the crystal and still carry more.", "known_errors": "In random cases with a gap, a second search, twice as hard and on another potential, changed the easiest direction's value by 0.14 eV on average (10% of the mean value), and by over 0.1 eV in 2 of 12, and the other direction's by 0.05 eV on average (3% of the mean value), and by over 0.1 eV in 1 of 10. In tests, mostly of metals' grain boundaries, a new search in a cell of about twice the area changed the easiest direction's value by 0.15 eV on average (8% of the mean value), and by over 0.1 eV in 7 of 12, and the other direction's by 0.13 eV on average (6% of the mean value), and by over 0.1 eV in 3 of 11. One ordered boundary or interface at 0 K isn't a real one, which is more disordered and has many routes.", "lab_check": "This sort missed its lab check, of migration barriers in oxides. The mean error of r²SCAN was 2.69 eV for 6 measured activation energies, none in HfO₂ (75% of their size, with all of ours too low). Differences between movers in one oxide were off by 2.33 eV, or 166% of their measured size. A measured one can include the cost of forming the defect, which a migration barrier doesn't.", "clean_boundary": {"method": "r²SCAN", "crystal": "monoclinic", "disorientation_deg": 91.54, "energy_J_m2": 0.547, "excess_volume_A": 0.09, "roomiest_hole_radius_A": 2.13, "roomiest_hole_radius_in_the_bulk_A": 2.03, "repeat_in_coincidence_cells": 1, "found_by": "A search of 1,166 trials on interatomic potentials, ranked by the learned PET-MAD, varied the grains' slide, the boundary's number of atoms and its repeat, at the crystal's composition. r²SCAN relaxed the lowest candidates, and this is the lowest of those that ended soundly, or the simplest that ties with it. A candidate whose thin grains transformed to their middles fell lower, so this form is metastable in this cell."}, "gap_of_the_perfect_crystal_eV": {"r²SCAN": 4.59, "HSE06": 5.68, "DD-PBE0": 6.15, "PBEsol": 4.0}, "in_the_perfect_crystal": [{"defect": "the O vacancy", "searched": {"PET-MAD": {"starts": 10, "forms": 2, "paths": 21}, "r²SCAN": {"forms": 2, "paths": 1, "further_tops_looked_at": 1}}, "forms": [{"form": "A", "emptiest_O_site_before_it_was_emptied": {"neighbours_A": {"Hf": [2.04, 2.05, 2.14]}, "next_atom_beyond_those_A": 2.53, "Voronoi_volume_A3": 13.2}, "nearest_atom_to_that_site_now_A": 2.16, "levels": {"r²SCAN": {"highest_filled": {"eV": 0.01, "share_near_the_defect": 0.02}, "lowest_empty": {"eV": 3.97, "share_near_the_defect": 0.82}}, "HSE06": {"highest_filled": {"eV": 0.01, "share_near_the_defect": 0.02}, "lowest_empty": {"eV": 5.03, "share_near_the_defect": 0.83}}}, "over_the_lowest_form_eV": {"r²SCAN": 0.0}}, {"form": "B", "emptiest_O_site_before_it_was_emptied": {"neighbours_A": {"Hf": [2.14, 2.16, 2.24, 2.25]}, "next_atom_beyond_those_A": 2.53, "Voronoi_volume_A3": 12.2}, "nearest_atom_to_that_site_now_A": 2.18, "levels": {"r²SCAN": {"highest_filled": {"eV": 0.01, "share_near_the_defect": 0.02}, "lowest_empty": {"eV": 3.8, "share_near_the_defect": 0.83}}}, "over_the_lowest_form_eV": {"r²SCAN": 0.64}}], "main_hops": [{"hop": 1, "between_forms": ["A", "A"], "atoms_that_move_A": [["O", 2.44]], "O_at_the_top": {"neighbours_A": {"Hf": [2.06, 2.24]}, "next_atom_beyond_those_A": 2.54, "Voronoi_volume_A3": 15.1, "Bader_charge_e": -1.39}, "levels": {"r²SCAN": {"highest_filled": {"eV": 0.0, "share_near_the_defect": 0.03}, "lowest_empty": {"eV": 4.22, "share_near_the_defect": 0.81}}, "HSE06": {"highest_filled": {"eV": 0.01, "share_near_the_defect": 0.03}, "lowest_empty": {"eV": 5.26, "share_near_the_defect": 0.81}}}, "top_over_its_two_ends_eV": {"r²SCAN": [0.81, 0.81]}, "top_over_the_lowest_form_eV": {"r²SCAN": 0.81}}], "lowest_route_in_any_direction": {"hops_in_a_repeat": 2, "repeat_A": 5.29, "highest_hop": 1, "migration_barrier_eV": {"r²SCAN": 0.81, "HSE06": 0.84, "DD-PBE0": 0.83, "PBEsol": 0.77}}}], "at_the_boundary": [{"defect": "the O vacancy", "searched": {"PET-MAD": {"starts": 42, "forms": 14, "paths": 120}, "r²SCAN": {"forms": 14, "paths": 7, "further_tops_looked_at": 6}}, "forms": [{"form": "A", "emptiest_O_site_before_it_was_emptied": {"height_A": 0.01, "neighbours_A": {"Hf": [2.08, 2.11, 2.16]}, "next_atom_beyond_those_A": 2.53, "Voronoi_volume_A3": 13.4}, "nearest_atom_to_that_site_now_A": 2.13, "levels": {"r²SCAN": {"highest_filled": {"eV": 0.16, "share_near_the_defect": 0.0}, "lowest_empty": {"eV": 4.24, "share_near_the_defect": 0.76}}, "HSE06": {"highest_filled": {"eV": 0.17, "share_near_the_defect": 0.0}, "lowest_empty": {"eV": 5.29, "share_near_the_defect": 0.77}}}, "over_the_lowest_form_eV": {"r²SCAN": 0.0}}, {"form": "B", "emptiest_O_site_before_it_was_emptied": {"height_A": 3.66, "neighbours_A": {"Hf": [2.05, 2.1, 2.15]}, "next_atom_beyond_those_A": 2.49, "Voronoi_volume_A3": 13.4}, "nearest_atom_to_that_site_now_A": 1.98, "levels": {"r²SCAN": {"highest_filled": {"eV": 0.2, "share_near_the_defect": 0.0}, "lowest_empty": {"eV": 4.01, "share_near_the_defect": 0.79}}, "HSE06": {"highest_filled": {"eV": 0.23, "share_near_the_defect": 0.0}, "lowest_empty": {"eV": 5.07, "share_near_the_defect": 0.8}}}, "over_the_lowest_form_eV": {"r²SCAN": 0.05}}, {"form": "C", "emptiest_O_site_before_it_was_emptied": {"height_A": 3.84, "neighbours_A": {"Hf": [2.13, 2.16, 2.26, 2.29], "O": [2.53, 2.57, 2.62, 2.63, 2.66]}, "next_atom_beyond_those_A": 2.95, "Voronoi_volume_A3": 12.4}, "nearest_atom_to_that_site_now_A": 2.22, "levels": {"r²SCAN": {"highest_filled": {"eV": 0.19, "share_near_the_defect": 0.0}, "lowest_empty": {"eV": 4.24, "share_near_the_defect": 0.77}}}, "over_the_lowest_form_eV": {"r²SCAN": 0.32}}, {"form": "D", "emptiest_O_site_before_it_was_emptied": {"height_A": 3.84, "neighbours_A": {"Hf": [2.13, 2.16, 2.26, 2.29], "O": [2.53, 2.57, 2.62, 2.63, 2.66]}, "next_atom_beyond_those_A": 2.95, "Voronoi_volume_A3": 12.4}, "nearest_atom_to_that_site_now_A": 2.18, "levels": {"r²SCAN": {"highest_filled": {"eV": 0.17, "share_near_the_defect": 0.0}, "lowest_empty": {"eV": 4.35, "share_near_the_defect": 0.74}}}, "over_the_lowest_form_eV": {"r²SCAN": 0.33}}, {"form": "E", "emptiest_O_site_before_it_was_emptied": {"height_A": 0.35, "neighbours_A": {"Hf": [2.0, 2.08, 2.2]}, "next_atom_beyond_those_A": 2.56, "Voronoi_volume_A3": 12.8}, "nearest_atom_to_that_site_now_A": 2.14, "levels": {"r²SCAN": {"highest_filled": {"eV": 0.17, "share_near_the_defect": 0.0}, "lowest_empty": {"eV": 4.11, "share_near_the_defect": 0.8}}}, "over_the_lowest_form_eV": {"r²SCAN": 0.34}}, {"form": "F", "emptiest_O_site_before_it_was_emptied": {"height_A": 3.23, "neighbours_A": {"Hf": [2.02, 2.05, 2.15]}, "next_atom_beyond_those_A": 2.57, "Voronoi_volume_A3": 12.8}, "nearest_atom_to_that_site_now_A": 2.26, "levels": {"r²SCAN": {"highest_filled": {"eV": 0.15, "share_near_the_defect": 0.0}, "lowest_empty": {"eV": 3.94, "share_near_the_defect": 0.81}}}, "over_the_lowest_form_eV": {"r²SCAN": 0.38}}, {"form": "G", "emptiest_O_site_before_it_was_emptied": {"height_A": 3.23, "neighbours_A": {"Hf": [2.02, 2.05, 2.15]}, "next_atom_beyond_those_A": 2.57, "Voronoi_volume_A3": 12.8}, "nearest_atom_to_that_site_now_A": 2.09, "levels": {"r²SCAN": {"highest_filled": {"eV": 0.18, "share_near_the_defect": 0.0}, "lowest_empty": {"eV": 4.07, "share_near_the_defect": 0.81}}}, "over_the_lowest_form_eV": {"r²SCAN": 0.43}}, {"form": "H", "emptiest_O_site_before_it_was_emptied": {"height_A": 1.88, "neighbours_A": {"Hf": [2.03, 2.03, 2.1]}, "next_atom_beyond_those_A": 2.53, "Voronoi_volume_A3": 13.2}, "nearest_atom_to_that_site_now_A": 2.1, "levels": {"r²SCAN": {"highest_filled": {"eV": 0.17, "share_near_the_defect": 0.0}, "lowest_empty": {"eV": 4.13, "share_near_the_defect": 0.73}}}, "over_the_lowest_form_eV": {"r²SCAN": 0.45}}, {"form": "I", "emptiest_O_site_before_it_was_emptied": {"height_A": 1.72, "neighbours_A": {"Hf": [2.11, 2.12, 2.26, 2.27]}, "next_atom_beyond_those_A": 2.56, "Voronoi_volume_A3": 12.2}, "nearest_atom_to_that_site_now_A": 2.08, "levels": {"r²SCAN": {"highest_filled": {"eV": 0.17, "share_near_the_defect": 0.0}, "lowest_empty": {"eV": 4.02, "share_near_the_defect": 0.78}}}, "over_the_lowest_form_eV": {"r²SCAN": 0.61}}, {"form": "J", "emptiest_O_site_before_it_was_emptied": {"height_A": 1.74, "neighbours_A": {"Hf": [2.05, 2.11, 2.24, 2.27], "O": [2.49, 2.54, 2.62, 2.64, 2.66, 2.69]}, "next_atom_beyond_those_A": 3.09, "Voronoi_volume_A3": 11.6}, "nearest_atom_to_that_site_now_A": 2.12, "levels": {"r²SCAN": {"highest_filled": {"eV": 0.16, "share_near_the_defect": 0.0}, "lowest_empty": {"eV": 4.1, "share_near_the_defect": 0.77}}}, "over_the_lowest_form_eV": {"r²SCAN": 0.72}}, {"form": "K", "emptiest_O_site_before_it_was_emptied": {"height_A": 1.74, "neighbours_A": {"Hf": [2.05, 2.11, 2.24, 2.27], "O": [2.49, 2.54, 2.62, 2.64, 2.66, 2.69]}, "next_atom_beyond_those_A": 3.09, "Voronoi_volume_A3": 11.6}, "nearest_atom_to_that_site_now_A": 2.1, "levels": {"r²SCAN": {"highest_filled": {"eV": 0.18, "share_near_the_defect": 0.0}, "lowest_empty": {"eV": 3.85, "share_near_the_defect": 0.81}}}, "over_the_lowest_form_eV": {"r²SCAN": 0.72}}], "main_hops": [{"hop": 1, "between_forms": ["K", "J"], "atoms_that_move_A": [["O", 0.45]], "O_at_the_top": {"height_A": 1.93, "neighbours_A": {"Hf": [2.06, 2.15, 2.24]}, "next_atom_beyond_those_A": 2.6, "Voronoi_volume_A3": 13.2, "Bader_charge_e": -1.37}, "levels": {"r²SCAN": {"highest_filled": {"eV": 0.18, "share_near_the_defect": 0.0}, "lowest_empty": {"eV": 3.98, "share_near_the_defect": 0.84}}}, "top_over_its_two_ends_eV": {"r²SCAN": [0.02, 0.02]}, "top_over_the_lowest_form_eV": {"r²SCAN": 0.74}}, {"hop": 2, "between_forms": ["A", "J"], "atoms_that_move_A": [["O", 1.71]], "O_at_the_top": {"height_A": 0.43, "neighbours_A": {"Hf": [1.99, 2.02]}, "next_atom_beyond_those_A": 2.65, "Voronoi_volume_A3": 15.5, "Bader_charge_e": -1.36}, "levels": {"r²SCAN": {"highest_filled": {"eV": 0.15, "share_near_the_defect": 0.0}, "lowest_empty": {"eV": 4.3, "share_near_the_defect": 0.76}}}, "top_over_its_two_ends_eV": {"r²SCAN": [0.74, 0.02]}, "top_over_the_lowest_form_eV": {"r²SCAN": 0.74}}, {"hop": 3, "between_forms": ["A", "E"], "atoms_that_move_A": [["O", 2.64]], "O_at_the_top": {"height_A": 0.41, "neighbours_A": {"Hf": [2.05, 2.07]}, "next_atom_beyond_those_A": 2.61, "Voronoi_volume_A3": 15.8, "Bader_charge_e": -1.38}, "levels": {"r²SCAN": {"highest_filled": {"eV": 0.15, "share_near_the_defect": 0.0}, "lowest_empty": {"eV": 4.27, "share_near_the_defect": 0.74}}, "HSE06": {"highest_filled": {"eV": 0.16, "share_near_the_defect": 0.0}, "lowest_empty": {"eV": 5.32, "share_near_the_defect": 0.75}}}, "top_over_its_two_ends_eV": {"r²SCAN": [0.8, 0.46]}, "top_over_the_lowest_form_eV": {"r²SCAN": 0.8}}, {"hop": 4, "between_forms": ["A", "E"], "atoms_that_move_A": [["O", 1.96]], "O_at_the_top": {"height_A": 0.06, "neighbours_A": {"Hf": [2.02, 2.07]}, "next_atom_beyond_those_A": 2.51, "Voronoi_volume_A3": 16.2, "Bader_charge_e": -1.38}, "levels": {"r²SCAN": {"highest_filled": {"eV": 0.17, "share_near_the_defect": 0.0}, "lowest_empty": {"eV": 4.45, "share_near_the_defect": 0.74}}, "HSE06": {"highest_filled": {"eV": 0.19, "share_near_the_defect": 0.0}, "lowest_empty": {"eV": 5.49, "share_near_the_defect": 0.76}}}, "top_over_its_two_ends_eV": {"r²SCAN": [0.82, 0.48]}, "top_over_the_lowest_form_eV": {"r²SCAN": 0.82}}, {"hop": 5, "between_forms": ["K", "A"], "atoms_that_move_A": [["O", 1.98]], "O_at_the_top": {"height_A": 0.8, "neighbours_A": {"Hf": [2.01, 2.03]}, "next_atom_beyond_those_A": 2.59, "Voronoi_volume_A3": 14.8, "Bader_charge_e": -1.37}, "levels": {"r²SCAN": {"highest_filled": {"eV": 0.17, "share_near_the_defect": 0.0}, "lowest_empty": {"eV": 4.35, "share_near_the_defect": 0.78}}, "HSE06": {"highest_filled": {"eV": 0.2, "share_near_the_defect": 0.0}, "lowest_empty": {"eV": 5.4, "share_near_the_defect": 0.79}}}, "top_over_its_two_ends_eV": {"r²SCAN": [0.14, 0.85]}, "top_over_the_lowest_form_eV": {"r²SCAN": 0.85}}], "lowest_route_along_[001]": {"hops_in_a_repeat": 2, "repeat_A": {"[001]": 5.29, "normal to [001]": 0.0}, "highest_hop": 4, "migration_barrier_eV": {"r²SCAN": 0.82, "HSE06": 0.83, "DD-PBE0": 0.83, "PBEsol": 0.74}}, "lowest_route_along_the_normal_to_[001]": {"hops_in_a_repeat": 6, "repeat_A": {"[001]": 0.84, "normal to [001]": 7.23}, "highest_hop": 5, "migration_barrier_eV": {"r²SCAN": 0.85, "HSE06": 0.87, "DD-PBE0": 0.87, "PBEsol": 0.85}}}], "result": {"in the perfect crystal": {"migration_barrier_eV": {"r²SCAN": 0.81, "HSE06": 0.84, "DD-PBE0": 0.83, "PBEsol": 0.77}}, "along [001]": {"migration_barrier_eV": {"r²SCAN": 0.82, "HSE06": 0.83, "DD-PBE0": 0.83, "PBEsol": 0.74}}, "along the normal to [001]": {"migration_barrier_eV": {"r²SCAN": 0.85, "HSE06": 0.87, "DD-PBE0": 0.87, "PBEsol": 0.85}}, "easiest_direction_less_the_perfect_crystal_eV": {"r²SCAN": 0.01, "HSE06": -0.01, "DD-PBE0": 0.0, "PBEsol": -0.03}, "agreement": "In r²SCAN, HSE06, DD-PBE0 and PBEsol the difference is within 0.05 eV of zero. A charged cell gives no segregation energy, so this doesn't say whether the boundary carries more or less than the crystal. A barrier can be higher only because the defect is bound.", "second_code": "On the same structures and the relaxations' k-points, r²SCAN gives the easiest route a migration barrier of 0.82 eV in our DFT code and 0.84 eV in VASP, 2% apart.", "log10_rates": {"about": "The common logarithm of (kT/h) exp(−E/kT), per second, with that migration barrier as E. The prefactor is assumed, and entropies and correlation are left out, so it may be off by a few powers of ten. It's for a defect that is already there.", "at_400_C": {"easiest direction": {"r²SCAN": 7.0, "HSE06": 6.9, "DD-PBE0": 6.9, "PBEsol": 7.6, "spread": 0.7}, "perfect crystal": {"r²SCAN": 7.1, "HSE06": 6.9, "DD-PBE0": 6.9, "PBEsol": 7.4, "spread": 0.5}}, "at_1000_C": {"easiest direction": {"r²SCAN": 10.2, "HSE06": 10.1, "DD-PBE0": 10.1, "PBEsol": 10.5, "spread": 0.4}, "perfect crystal": {"r²SCAN": 10.2, "HSE06": 10.1, "DD-PBE0": 10.1, "PBEsol": 10.4, "spread": 0.3}}}}, "structures": {"of": "the O vacancy, at the boundary, relaxed in r²SCAN", "cell_A": [[9.7484, 7.2311, 0.0], [-6.1364, 7.2311, 0.0], [0.0, 0.0, 32.7046]], "boundary_at_z_A": 16.35, "symbols": "Hf Hf Hf Hf Hf Hf Hf Hf Hf Hf Hf Hf O O O O O O O O O O O O O O O O O O O O O O O O O O O O O O Hf Hf Hf Hf Hf Hf Hf Hf Hf Hf Hf Hf Hf Hf Hf Hf Hf Hf Hf Hf Hf Hf Hf Hf Hf Hf Hf Hf Hf Hf Hf Hf Hf Hf Hf Hf Hf Hf Hf Hf Hf Hf Hf Hf Hf Hf Hf Hf Hf Hf Hf Hf Hf Hf Hf Hf Hf Hf Hf Hf Hf Hf Hf Hf Hf Hf Hf Hf Hf Hf Hf Hf Hf Hf Hf Hf Hf Hf Hf Hf Hf Hf Hf Hf Hf Hf Hf Hf Hf Hf Hf Hf Hf Hf Hf Hf O O O O O O O O O O O O O O O O O O O O O O O O O O O O O O O O O O O O O O O O O O O O O O O O O O O O O O O O O O O O O O O O O O O O O O O O O O O O O O O O O O O O O O O O O O O O O O O O O O O O O O O O O O O O O O O O O O O O O O O O O O O O O O O O O O O O O O O O O O O O O O O O O O O O O O O O O O O O O O O O O O O O O O O O O O O O O O O O O O O O O O O O O", "lowest_form_A": [[1.39, 6.67, 0.08], [4.88, 0.76, 1.82], [4.46, 4.38, 30.88], [1.81, 3.05, 32.62], [0.55, 13.9, 0.08], [4.03, 8.0, 1.82], [3.61, 11.61, 30.88], [0.97, 10.28, 32.62], [5.84, 13.9, 0.08], [9.33, 8.0, 1.82], [8.91, 11.61, 30.88], [6.26, 10.28, 32.62], [3.87, 0.85, 0.01], [1.18, 1.12, 0.36], [-0.11, 6.23, 1.72], [2.53, 6.29, 1.74], [2.33, 3.21, 1.88], [1.91, 6.83, 30.82], [2.95, 2.68, 30.96], [0.32, 2.62, 30.99], [0.76, 4.74, 32.35], [3.45, 4.46, 32.7], [3.03, 8.08, 0.01], [0.34, 8.35, 0.36], [-0.95, 13.46, 1.72], [1.69, 13.52, 1.74], [1.49, 10.44, 1.88], [1.07, 14.06, 30.82], [2.11, 9.91, 30.96], [-0.53, 9.85, 30.99], [-0.08, 11.97, 32.35], [2.61, 11.69, 32.7], [8.32, 8.08, 0.01], [5.64, 8.35, 0.36], [4.35, 13.46, 1.72], [6.98, 13.52, 1.74], [6.78, 10.44, 1.88], [6.36, 14.06, 30.82], [7.4, 9.91, 30.96], [4.77, 9.85, 30.99], [5.22, 11.97, 32.35], [7.9, 11.69, 32.7], [3.93, 4.56, 2.04], [1.33, 6.5, 3.45], [1.3, 3.03, 3.61], [4.02, 4.33, 5.51], [3.96, 0.89, 5.68], [1.37, 2.79, 7.03], [0.48, 6.58, 7.22], [4.04, 0.64, 9.12], [3.15, 4.42, 9.31], [0.56, 6.33, 10.63], [0.5, 2.88, 10.83], [3.2, 4.2, 12.72], [3.15, 0.77, 12.88], [0.58, 2.65, 14.31], [-0.42, 6.44, 14.35], [3.24, 0.51, 16.29], [2.69, 4.14, 16.42], [-0.04, 2.84, 18.14], [-0.04, 6.23, 18.58], [2.66, 4.36, 19.77], [3.5, 0.61, 19.97], [-0.03, 6.53, 21.93], [0.88, 2.74, 22.01], [3.46, 0.83, 23.39], [3.53, 4.27, 23.57], [0.84, 2.98, 25.48], [0.9, 6.41, 25.69], [3.5, 4.51, 27.02], [4.4, 0.72, 27.19], [0.86, 6.65, 29.1], [1.74, 2.88, 29.26], [4.34, 0.95, 30.66], [3.08, 11.79, 2.04], [0.49, 13.73, 3.45], [0.46, 10.26, 3.62], [3.17, 11.56, 5.52], [3.12, 8.12, 5.68], [0.53, 10.02, 7.04], [-0.36, 13.81, 7.23], [3.2, 7.87, 9.13], [2.29, 11.65, 9.33], [-0.29, 13.56, 10.68], [-0.34, 10.1, 10.86], [2.38, 11.42, 12.76], [2.33, 7.93, 12.94], [-0.29, 9.93, 14.37], [-1.18, 13.68, 14.52], [2.54, 7.91, 16.4], [1.78, 11.52, 16.45], [-0.84, 10.07, 18.19], [-0.76, 13.51, 18.35], [1.85, 11.57, 19.82], [2.64, 7.82, 19.93], [-0.86, 13.75, 21.86], [0.04, 9.96, 22.04], [2.64, 8.06, 23.39], [2.7, 11.49, 23.58], [0.0, 10.21, 25.48], [0.06, 13.64, 25.67], [2.65, 11.74, 27.03], [3.56, 7.95, 27.19], [0.02, 13.88, 29.1], [0.89, 10.11, 29.26], [3.5, 8.18, 30.66], [8.38, 11.79, 2.04], [5.78, 13.73, 3.45], [5.76, 10.26, 3.62], [8.47, 11.56, 5.51], [8.42, 8.12, 5.68], [5.82, 10.02, 7.03], [4.93, 13.81, 7.23], [8.48, 7.86, 9.13], [7.59, 11.66, 9.31], [5.0, 13.56, 10.67], [4.95, 10.12, 10.84], [7.66, 11.39, 12.7], [7.65, 7.94, 12.92], [5.06, 9.92, 14.31], [4.14, 13.68, 14.53], [7.62, 7.82, 16.32], [7.07, 11.51, 16.45], [4.46, 10.11, 18.16], [4.55, 13.52, 18.35], [7.11, 11.52, 19.84], [7.96, 7.81, 19.97], [4.43, 13.75, 21.86], [5.32, 9.94, 22.05], [7.93, 8.05, 23.39], [7.99, 11.48, 23.6], [5.3, 10.2, 25.49], [5.35, 13.64, 25.67], [7.95, 11.74, 27.03], [8.85, 7.95, 27.19], [5.31, 13.88, 29.1], [6.19, 10.11, 29.26], [8.79, 8.18, 30.66], [-0.28, 2.84, 2.09], [1.19, 1.02, 3.24], [3.87, 0.56, 3.66], [0.09, 4.76, 3.81], [2.76, 4.75, 3.85], [2.58, 2.62, 5.27], [-0.07, 2.56, 5.31], [1.43, 6.86, 5.46], [4.07, 6.34, 5.97], [0.45, 4.58, 6.77], [3.1, 4.02, 7.32], [0.11, 1.12, 7.45], [2.76, 1.08, 7.49], [1.77, 6.15, 8.89], [4.41, 6.1, 8.95], [1.42, 3.2, 9.06], [4.08, 2.64, 9.62], [0.44, 0.88, 10.42], [3.08, 0.37, 10.9], [4.59, 4.66, 11.08], [1.94, 4.61, 11.1], [1.76, 2.46, 12.53], [4.41, 2.48, 12.56], [0.65, 6.69, 12.66], [3.34, 6.2, 13.15], [4.77, 4.37, 14.3], [2.17, 4.03, 14.48], [2.01, 0.93, 14.68], [4.62, 0.98, 14.59], [3.28, 6.08, 16.01], [1.01, 2.81, 16.37], [3.73, 2.46, 16.68], [4.14, 4.58, 18.06], [1.44, 4.7, 17.99], [2.48, 0.45, 18.19], [5.08, 0.75, 18.42], [3.65, 2.61, 19.57], [0.99, 3.08, 19.93], [3.88, 6.14, 20.05], [1.21, 6.11, 20.21], [2.26, 1.02, 21.6], [4.9, 1.05, 21.64], [2.56, 4.02, 21.76], [-0.09, 4.5, 22.25], [3.56, 6.27, 23.08], [0.93, 6.82, 23.66], [4.75, 2.5, 23.76], [2.1, 2.56, 23.78], [2.28, 4.7, 25.22], [-0.37, 4.74, 25.26], [3.44, 0.44, 25.39], [0.8, 0.97, 25.92], [4.45, 2.73, 26.75], [1.8, 3.25, 27.24], [-0.53, 6.19, 27.4], [2.12, 6.24, 27.43], [3.15, 1.13, 28.86], [0.48, 1.15, 28.89], [3.43, 4.18, 29.04], [0.76, 4.64, 29.46], [-0.71, 6.46, 30.62], [-1.12, 10.07, 2.09], [0.35, 8.25, 3.24], [3.03, 7.79, 3.66], [-0.75, 11.99, 3.81], [1.91, 11.98, 3.85], [1.73, 9.85, 5.28], [-0.91, 9.8, 5.31], [0.58, 14.1, 5.46], [3.23, 13.57, 5.97], [-0.39, 11.81, 6.78], [2.26, 11.25, 7.33], [-0.73, 8.35, 7.45], [1.92, 8.3, 7.49], [0.92, 13.37, 8.91], [3.56, 13.33, 8.95], [0.57, 10.43, 9.07], [3.23, 9.87, 9.62], [-0.39, 8.11, 10.42], [2.27, 7.58, 10.94], [3.75, 11.89, 11.08], [1.1, 11.79, 11.14], [0.91, 9.63, 12.64], [3.58, 9.67, 12.58], [-0.18, 13.88, 12.73], [2.5, 13.43, 13.17], [3.97, 11.63, 14.24], [1.31, 11.29, 14.49], [1.15, 7.83, 14.89], [3.83, 8.23, 14.67], [2.6, 13.38, 16.09], [-0.12, 13.5, 16.32], [0.18, 10.04, 16.38], [2.89, 9.87, 16.63], [3.3, 11.84, 18.11], [0.65, 11.8, 18.13], [1.52, 7.53, 18.09], [4.13, 7.97, 18.12], [2.8, 9.79, 19.5], [0.16, 10.24, 20.0], [3.06, 13.35, 20.12], [0.38, 13.34, 20.16], [1.42, 8.22, 21.59], [4.05, 8.28, 21.59], [1.73, 11.22, 21.8], [-0.93, 11.74, 22.23], [2.72, 13.5, 23.09], [0.07, 14.05, 23.64], [3.91, 9.72, 23.75], [1.26, 9.77, 23.8], [1.43, 11.93, 25.22], [-1.22, 11.97, 25.24], [2.62, 7.65, 25.39], [-0.03, 8.2, 25.92], [3.6, 9.96, 26.74], [0.96, 10.48, 27.24], [-1.37, 13.41, 27.39], [1.27, 13.47, 27.43], [2.31, 8.36, 28.86], [-0.36, 8.38, 28.89], [2.59, 11.41, 29.04], [-0.08, 11.87, 29.46], [-1.55, 13.69, 30.62], [4.17, 10.07, 2.09], [5.64, 8.25, 3.24], [8.33, 7.79, 3.66], [4.54, 11.99, 3.81], [7.21, 11.98, 3.85], [7.03, 9.85, 5.28], [4.38, 9.8, 5.32], [5.88, 14.1, 5.46], [8.52, 13.57, 5.96], [4.9, 11.81, 6.77], [7.55, 11.25, 7.32], [4.56, 8.35, 7.45], [7.21, 8.3, 7.49], [6.21, 13.38, 8.89], [8.86, 13.33, 8.94], [5.86, 10.43, 9.06], [8.51, 9.87, 9.62], [4.91, 8.11, 10.43], [7.55, 7.57, 10.93], [9.05, 11.89, 11.07], [6.39, 11.84, 11.1], [6.23, 9.71, 12.53], [8.88, 9.68, 12.58], [5.1, 13.92, 12.71], [7.77, 13.45, 13.09], [9.28, 11.64, 14.24], [6.66, 11.31, 14.47], [6.47, 8.17, 14.67], [9.1, 8.22, 14.68], [8.17, 13.38, 16.17], [5.36, 13.4, 16.27], [5.47, 10.07, 16.35], [8.12, 9.8, 16.68], [8.55, 11.82, 18.15], [5.94, 11.77, 18.14], [6.86, 7.74, 18.23], [9.5, 7.98, 18.26], [8.13, 9.81, 19.6], [5.43, 10.22, 20.0], [8.33, 13.32, 20.18], [5.67, 13.36, 20.15], [6.72, 8.23, 21.61], [9.37, 8.29, 21.62], [6.99, 11.23, 21.83], [4.36, 11.73, 22.24], [8.02, 13.5, 23.13], [5.37, 14.05, 23.64], [9.21, 9.73, 23.75], [6.56, 9.76, 23.82], [6.72, 11.93, 25.23], [4.08, 11.97, 25.25], [7.91, 7.64, 25.38], [5.27, 8.2, 25.93], [8.89, 9.96, 26.74], [6.26, 10.48, 27.25], [3.92, 13.42, 27.39], [6.57, 13.47, 27.42], [7.6, 8.36, 28.86], [4.94, 8.38, 28.89], [7.88, 11.41, 29.04], [5.21, 11.87, 29.46], [3.74, 13.69, 30.62]], "top_of_the_easiest_route_A": [[1.39, 6.67, 0.08], [4.88, 0.76, 1.82], [4.46, 4.38, 30.88], [1.81, 3.05, 32.62], [0.55, 13.9, 0.08], [4.03, 8.0, 1.82], [3.61, 11.61, 30.88], [0.97, 10.28, 32.62], [5.84, 13.9, 0.08], [9.33, 8.0, 1.82], [8.91, 11.61, 30.88], [6.26, 10.28, 32.62], [3.87, 0.85, 0.01], [1.18, 1.12, 0.36], [-0.11, 6.23, 1.72], [2.53, 6.29, 1.74], [2.33, 3.21, 1.88], [1.91, 6.83, 30.82], [2.95, 2.68, 30.96], [0.32, 2.62, 30.99], [0.76, 4.74, 32.35], [3.45, 4.46, 32.7], [3.03, 8.08, 0.01], [0.34, 8.35, 0.36], [-0.95, 13.46, 1.72], [1.69, 13.52, 1.74], [1.49, 10.44, 1.88], [1.07, 14.06, 30.82], [2.11, 9.91, 30.96], [-0.53, 9.85, 30.99], [-0.08, 11.97, 32.35], [2.61, 11.69, 32.7], [8.32, 8.08, 0.01], [5.64, 8.35, 0.36], [4.35, 13.46, 1.72], [6.98, 13.52, 1.74], [6.78, 10.44, 1.88], [6.36, 14.06, 30.82], [7.4, 9.91, 30.96], [4.77, 9.85, 30.99], [5.22, 11.97, 32.35], [7.9, 11.69, 32.7], [3.91, 4.57, 2.04], [1.31, 6.49, 3.45], [1.27, 3.03, 3.6], [3.97, 4.32, 5.52], [3.91, 0.89, 5.68], [1.31, 2.78, 7.02], [0.41, 6.58, 7.21], [3.94, 0.63, 9.12], [3.05, 4.41, 9.32], [0.44, 6.31, 10.64], [0.37, 2.89, 10.8], [3.04, 4.21, 12.75], [3.05, 0.71, 12.87], [0.43, 2.64, 14.25], [-0.48, 6.42, 14.4], [2.87, 0.96, 16.26], [2.84, 4.27, 16.35], [0.15, 2.82, 18.22], [0.04, 6.27, 18.37], [2.76, 4.4, 19.76], [3.68, 0.63, 19.98], [0.11, 6.52, 21.85], [1.0, 2.74, 22.04], [3.58, 0.83, 23.38], [3.64, 4.28, 23.57], [0.92, 2.98, 25.47], [0.97, 6.42, 25.66], [3.56, 4.52, 27.02], [4.45, 0.73, 27.19], [0.89, 6.65, 29.08], [1.76, 2.89, 29.25], [4.35, 0.95, 30.66], [3.07, 11.8, 2.04], [0.47, 13.72, 3.45], [0.44, 10.26, 3.61], [3.12, 11.55, 5.53], [3.07, 8.12, 5.68], [0.46, 10.01, 7.05], [-0.43, 13.8, 7.22], [3.1, 7.86, 9.12], [2.18, 11.64, 9.34], [-0.42, 13.54, 10.68], [-0.46, 10.1, 10.9], [2.18, 11.4, 12.79], [2.21, 7.95, 12.89], [-0.45, 9.89, 14.56], [-1.32, 13.72, 14.52], [2.26, 8.1, 16.27], [2.01, 11.47, 16.38], [-0.68, 10.11, 18.21], [-0.65, 13.55, 18.4], [1.96, 11.6, 19.79], [2.77, 7.81, 19.91], [-0.74, 13.76, 21.86], [0.16, 9.98, 22.04], [2.73, 8.06, 23.36], [2.8, 11.5, 23.58], [0.08, 10.21, 25.47], [0.13, 13.65, 25.66], [2.71, 11.75, 27.02], [3.61, 7.96, 27.18], [0.04, 13.88, 29.08], [0.91, 10.12, 29.25], [3.51, 8.18, 30.66], [8.36, 11.8, 2.04], [5.76, 13.72, 3.45], [5.73, 10.26, 3.61], [8.42, 11.55, 5.52], [8.36, 8.12, 5.68], [5.76, 10.01, 7.04], [4.86, 13.81, 7.22], [8.39, 7.85, 9.12], [7.48, 11.65, 9.31], [4.87, 13.54, 10.66], [4.81, 10.12, 10.85], [7.48, 11.41, 12.73], [7.53, 7.9, 12.89], [4.94, 9.93, 14.41], [4.01, 13.69, 14.53], [7.45, 7.88, 16.25], [7.32, 11.31, 16.41], [4.61, 10.09, 18.19], [4.71, 13.51, 18.37], [7.25, 11.56, 19.8], [8.13, 7.8, 19.98], [4.56, 13.75, 21.85], [5.44, 9.95, 22.05], [8.04, 8.06, 23.39], [8.09, 11.5, 23.58], [5.38, 10.21, 25.48], [5.42, 13.65, 25.66], [8.01, 11.75, 27.03], [8.9, 7.96, 27.19], [5.34, 13.88, 29.09], [6.21, 10.12, 29.25], [8.8, 8.18, 30.66], [-0.29, 2.84, 2.09], [1.18, 1.02, 3.24], [3.85, 0.56, 3.67], [0.05, 4.76, 3.82], [2.72, 4.74, 3.85], [2.53, 2.61, 5.27], [-0.12, 2.56, 5.31], [1.37, 6.86, 5.46], [4.01, 6.33, 5.97], [0.38, 4.57, 6.78], [3.03, 4.01, 7.32], [0.03, 1.11, 7.46], [2.68, 1.07, 7.48], [1.67, 6.14, 8.89], [4.32, 6.09, 8.96], [1.33, 3.18, 9.05], [3.97, 2.63, 9.64], [0.3, 0.86, 10.48], [2.93, 0.38, 10.89], [4.47, 4.63, 11.11], [1.83, 4.61, 11.09], [1.59, 2.51, 12.51], [4.26, 2.49, 12.68], [0.59, 6.58, 12.68], [3.23, 6.21, 13.11], [4.56, 4.38, 14.5], [1.93, 4.07, 14.51], [1.8, 0.99, 14.5], [4.4, 0.85, 14.66], [3.06, 6.23, 15.96], [1.48, 2.46, 16.54], [4.12, 2.62, 16.44], [4.23, 4.66, 18.01], [1.53, 4.62, 17.92], [2.78, 0.34, 18.15], [5.36, 0.88, 18.64], [3.71, 2.63, 19.43], [1.08, 3.12, 19.98], [4.03, 6.1, 20.11], [1.37, 6.1, 20.16], [2.39, 1.02, 21.59], [5.03, 1.08, 21.62], [2.73, 3.98, 21.74], [0.06, 4.52, 22.28], [3.66, 6.28, 23.06], [1.01, 6.84, 23.63], [4.85, 2.51, 23.75], [2.2, 2.56, 23.8], [2.36, 4.7, 25.21], [-0.29, 4.75, 25.25], [3.54, 0.42, 25.38], [0.88, 0.98, 25.92], [4.51, 2.74, 26.74], [1.86, 3.26, 27.24], [-0.48, 6.19, 27.38], [2.16, 6.24, 27.42], [3.18, 1.14, 28.86], [0.52, 1.15, 28.89], [3.46, 4.18, 29.04], [0.77, 4.64, 29.46], [-0.7, 6.46, 30.61], [-1.13, 10.07, 2.09], [0.34, 8.25, 3.24], [3.01, 7.79, 3.67], [-0.79, 11.99, 3.82], [1.88, 11.97, 3.85], [1.69, 9.85, 5.29], [-0.96, 9.79, 5.32], [0.53, 14.09, 5.46], [3.16, 13.56, 5.97], [-0.46, 11.8, 6.8], [2.18, 11.25, 7.34], [-0.81, 8.34, 7.46], [1.84, 8.3, 7.49], [0.82, 13.36, 8.92], [3.47, 13.32, 8.95], [0.47, 10.4, 9.1], [3.14, 9.86, 9.61], [-0.55, 8.08, 10.5], [2.1, 7.64, 10.9], [3.61, 11.88, 11.09], [0.97, 11.79, 11.14], [0.73, 9.67, 12.68], [3.42, 9.74, 12.6], [-0.28, 13.81, 12.73], [2.39, 13.4, 13.14], [3.73, 11.59, 14.48], [1.09, 11.31, 14.56], [1.0, 7.98, 14.69], [3.69, 8.25, 14.59], [2.44, 13.43, 16.05], [-0.34, 13.72, 16.34], [0.58, 9.73, 16.49], [3.23, 9.84, 16.52], [3.46, 11.86, 18.03], [0.78, 11.82, 17.99], [1.74, 7.49, 18.08], [4.37, 8.03, 18.41], [2.86, 9.81, 19.42], [0.21, 10.4, 20.01], [3.21, 13.29, 20.14], [0.54, 13.33, 20.17], [1.53, 8.25, 21.56], [4.17, 8.3, 21.58], [1.9, 11.18, 21.76], [-0.77, 11.76, 22.3], [2.82, 13.5, 23.07], [0.16, 14.08, 23.64], [4.01, 9.72, 23.75], [1.36, 9.78, 23.8], [1.51, 11.93, 25.21], [-1.14, 11.98, 25.25], [2.7, 7.65, 25.37], [0.04, 8.21, 25.92], [3.66, 9.97, 26.74], [1.02, 10.49, 27.24], [-1.33, 13.42, 27.39], [1.32, 13.47, 27.43], [2.34, 8.36, 28.86], [-0.32, 8.38, 28.89], [2.62, 11.41, 29.04], [-0.07, 11.87, 29.46], [-1.54, 13.69, 30.61], [4.16, 10.07, 2.09], [5.63, 8.25, 3.24], [8.3, 7.79, 3.67], [4.51, 11.99, 3.82], [7.17, 11.98, 3.85], [6.98, 9.84, 5.28], [4.34, 9.79, 5.32], [5.82, 14.09, 5.46], [8.46, 13.57, 5.96], [4.83, 11.8, 6.79], [7.47, 11.25, 7.32], [4.49, 8.34, 7.46], [7.13, 8.29, 7.49], [6.12, 13.37, 8.9], [8.77, 13.33, 8.94], [5.77, 10.41, 9.07], [8.42, 9.86, 9.6], [4.76, 8.09, 10.49], [7.39, 7.61, 10.9], [8.91, 11.88, 11.08], [6.27, 11.83, 11.09], [6.05, 9.78, 12.6], [8.74, 9.72, 12.59], [5.01, 13.81, 12.72], [7.69, 13.42, 13.1], [8.99, 11.57, 14.46], [6.45, 11.4, 14.55], [6.32, 8.17, 14.56], [8.97, 8.2, 14.58], [9.1, 13.53, 16.42], [5.2, 13.67, 16.27], [5.85, 9.79, 16.44], [8.46, 9.71, 16.58], [8.65, 11.74, 18.12], [6.1, 11.77, 18.0], [7.09, 7.66, 18.22], [9.8, 8.0, 18.5], [8.23, 9.79, 19.56], [5.52, 10.32, 20.0], [8.47, 13.31, 20.11], [5.84, 13.34, 20.15], [6.84, 8.24, 21.59], [9.5, 8.29, 21.63], [7.16, 11.2, 21.79], [4.52, 11.74, 22.29], [8.12, 13.51, 23.06], [5.46, 14.07, 23.64], [9.31, 9.74, 23.75], [6.66, 9.78, 23.81], [6.81, 11.94, 25.22], [4.16, 11.98, 25.25], [7.99, 7.65, 25.38], [5.34, 8.21, 25.93], [8.96, 9.97, 26.74], [6.32, 10.49, 27.24], [3.97, 13.42, 27.38], [6.62, 13.48, 27.42], [7.64, 8.37, 28.86], [4.97, 8.38, 28.89], [7.91, 11.42, 29.04], [5.23, 11.87, 29.46], [3.75, 13.69, 30.61]]}, "run_times": ["search for forms and paths on the learned potential PET-MAD (323 atoms): 8,321 s on 16 vCPUs (AMD EPYC).", "r²SCAN relaxations of forms, paths and saddles in our DFT code, 33 runs (323 atoms): 149 to 3,078 s each on 32 vCPUs (AMD EPYC, Intel Xeon).", "search for forms and paths on the learned potential PET-MAD, 10 runs (239 to 323 atoms): 2 to 986 s each on 8 vCPUs (AMD EPYC).", "r²SCAN single point, with a search for lower electronic states, in our DFT code, 17 runs (240 to 323 atoms): 27 to 47 s each on one H100.", "HSE06 stresses of the perfect crystal, for its lattice, in our DFT code (12 atoms): 42 s on 16 vCPUs (AMD EPYC).", "HSE06 single point, with a search for lower electronic states, in our DFT code, 5 runs (323 atoms): 147 to 151 s each on one H100.", "r²SCAN electronic permittivity of the perfect crystal in our DFT code (12 atoms): 29 s on 16 vCPUs (AMD EPYC).", "DD-PBE0 stresses of the perfect crystal, for its lattice, in our DFT code (12 atoms): 34 s on 16 vCPUs (AMD EPYC).", "DD-PBE0 single point, with a search for lower electronic states, in our DFT code, 5 runs (323 atoms): 177 to 181 s each on one H100.", "PBEsol stresses of the perfect crystal, for its lattice, in our DFT code (12 atoms): 10 s on 16 vCPUs (AMD EPYC).", "PBEsol single point, with a search for lower electronic states, in our DFT code, 5 runs (323 atoms): 24 to 32 s each on one H100.", "r²SCAN single point, with a search for lower electronic states, in our DFT code (324 atoms): 47 s on one H200.", "HSE06 single point, with a search for lower electronic states, in our DFT code, 4 runs (239 to 324 atoms): 76 to 142 s each on one H200.", "DD-PBE0 single point, with a search for lower electronic states, in our DFT code, 4 runs (239 to 324 atoms): 85 to 173 s each on one H200.", "PBEsol single point, with a search for lower electronic states, in our DFT code, 2 runs (240 to 324 atoms): 21 to 27 s each on one H200.", "r²SCAN band edges of the perfect crystal in our DFT code (12 atoms): 5 s on 16 vCPUs (AMD EPYC).", "HSE06 band edges of the perfect crystal in our DFT code (12 atoms): 14 s on 16 vCPUs (AMD EPYC).", "DD-PBE0 band edges of the perfect crystal in our DFT code (12 atoms): 16 s on 16 vCPUs (AMD EPYC).", "PBEsol band edges of the perfect crystal in our DFT code (12 atoms): 4 s on 16 vCPUs (AMD EPYC).", "r²SCAN relaxations of forms, paths and saddles in our DFT code, 3 runs (239 atoms): 164 to 711 s each on 16 vCPUs (AMD EPYC).", "r²SCAN single point, with a search for lower electronic states, in our DFT code, 3 runs (239 atoms): 529 to 610 s each on 16 vCPUs (AMD EPYC).", "PBEsol single point, with a search for lower electronic states, in our DFT code, 2 runs (239 atoms): 308 to 319 s each on 16 vCPUs (AMD EPYC)."]}